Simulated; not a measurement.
{"formula": "PtSi2", "space_group": "Cmce", "property": "electric field gradients and quadrupole couplings", "method": {"name": "r²SCAN", "program": "dft", "known_error": "These runs use's own PAW data, which differ from the ground state's."}, "notes": ["The gradients are for atoms at rest. Vzz is the tensor's principal value of largest size. A site's number counts its element's sites in the structure's order.", "Spin–orbit coupling is left out, which can move the gradients at and beside Pt. In our tests it moved some heavy elements' by next to nothing, and Bi's in Bi₂Se₃ by over half.", "We haven't compared a gradient at Pt with measurement, so the known error doesn't cover it."], "caution": "Some of these results are doubtful; see the notes after them.", "structure": {"cell": {"a": 11.13, "b": 5.775, "c": 5.773}, "sites": [["Pt", "8d", 0.1248, 0, 0], ["Si", "8e", 0.25, 0.2456, 0.25], ["Si", "8f", 0, 0.1464, 0.3531]], "relaxed_in": "r²SCAN", "starting_structure": "a guess, made by putting other elements into a known structure and scaling its cell"}, "values": {"sites": {"Pt": {"Vzz_1e21_V_per_m2": 4.16, "asymmetry": 0.46, "Vzz_axis": "along a"}, "Si1": {"Vzz_1e21_V_per_m2": 0.24, "asymmetry": 0.82}, "Si2": {"Vzz_1e21_V_per_m2": -2.8, "asymmetry": 0.76}}}, "ground_state": {"method": "r²SCAN", "program": "dft", "energy_above_hull_meV_per_atom": 130, "magnetic_order": "none"}, "notes_on_the_results": {"notes": ["At Pt, a coarser mesh of k-points changes the gradient by 5%.", "By Löwdin's projections in the DFT code, Pt's d orbitals hold 8.88 electrons, and dxy + dx²−y² − (dxz + dyz)/2 − dz² is −0.05, with z along the axis of Vzz. These counts move charge from anions to cations, so they compare only between sites with like neighbours, and to about 0.03 electron. A positive imbalance makes Vzz more positive, but uneven p orbitals, which aren't counted, often outweigh it.", "The gradient at Pt is what is left of large parts that cancel.", "At Si1 and Si2, a coarser mesh of k-points may change the gradient by up to a quarter, or by 0.04 × 10²¹ V/m² where it is small.", "Where the asymmetry is near 1, Vzz's sign and axis say little.", "The remaining notes are on the crystal's structure and ground state.", "Another structure of this formula, one built by analogy with a form of NiSi₂, in space group Fm-3m, lies 99 meV per atom below the crystal."]}, "run_times": {"this_property": ["r²SCAN single point with electric field gradients (12 atoms, 1,024 k-points): 54 s on 4 vCPUs (Intel Xeon).", "r²SCAN single point with electric field gradients on a coarser k-mesh as a check (12 atoms, 432 k-points): 66 s on 4 vCPUs (Intel Xeon).", "r²SCAN single point (12 atoms, 432 k-points): 22 s on 4 vCPUs (AMD EPYC).", "Together these used 9.5 vCPU-minutes."]}}